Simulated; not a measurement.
{"formula": "Fr2KLuI6", "space_group": "Fm-3m", "property": "effective masses", "method": {"name": "r²SCAN+rVV10 without spin–orbit coupling or phonons, as the bare bands' conductivity masses, averaged over each edge's carriers at 300 K", "program": "The DFT code and BoltzTraP2 26.3.1", "known_error": "In our tests against HSE06 with spin–orbit coupling, r²SCAN's mean masses were 8% off for the electrons of 12 semiconductors and 13% off for the holes of nine, which were mostly too light."}, "notes": ["The distance to the next band is the least at one k-point, among the states within 0.1 eV of the edge.", "Spin–orbit coupling on its heavy atoms can change the masses markedly.", "Spin–orbit coupling splits a degenerate valence top, and in our tests on nine cubic crystals made the holes' density-of-states mass 1.8 times lighter.", "The remaining notes are on the crystal's structure and ground state.", "Nearly all the compounds of Fr from which the hull is built are copies of like elements' compounds, so a missing competing phase is likelier than usual.", "The gap of a halide in r²SCAN+rVV10 is typically 25 to 35% too narrow, by our tests.", "With spin–orbit coupling a gap in r²SCAN+rVV10 is usually too narrow, so it needn't be nearer the real one than the gap without."], "structure": {"cell": {"a": 12.428}, "sites": [["Fr", "8c", 0.25, 0.25, 0.25], ["K", "4a", 0, 0, 0], ["Lu", "4b", 0.5, 0.5, 0.5], ["I", "24e", 0.2632, 0, 0]], "relaxed_in": "r²SCAN+rVV10", "starting_structure": "a guess, made by putting other elements into another crystal's structure, with its cell estimated from like compounds, by learned potentials and a fit to DFT's volumes"}, "values": {"electron_mass_mₑ": 1.1, "electron_density_of_states_mass_mₑ": 4.9, "effective_density_of_conduction_states_at_300_K_per_cm3": 2.7e+20, "conduction_bottom_at": "Γ", "distance_to_the_next_conduction_band_eV": 0.0, "hole_mass_mₑ": 1.6, "hole_density_of_states_mass_mₑ": 6.1, "effective_density_of_valence_states_at_300_K_per_cm3": 3.8e+20, "valence_top_at": "Γ", "distance_to_the_next_valence_band_eV": 0.0}, "ground_state": {"method": "r²SCAN+rVV10", "program": "dft", "energy_above_hull_meV_per_atom": 29, "magnetic_order": "none"}, "notes_on_the_results": {"notes": ["Three bands meet at the conduction bottom, to within 5 meV.", "Three bands meet at the valence top, to within 5 meV."]}, "run_times": {"this_property": ["r²SCAN+rVV10 single point with band energies, 2 runs (10 atoms, 3×3×3 k-mesh): 35 s (bands at 2 k-points) and 45 s (bands at 10 k-points) on 4 vCPUs (Intel Xeon).", "r²SCAN+rVV10 single point with band energies, 5 runs (10 atoms, 3×3×3 k-mesh): from 23 s (bands at 43 k-points) to 94 s (bands at 320 k-points) on 16 vCPUs (Intel Xeon), summing to 4.7 min.", "BoltzTraP2, band interpolation and Boltzmann transport (10 atoms, 10 bands, 239 irreducible k-points): 7 s on 4 vCPUs (AMD EPYC).", "Together these used 80 vCPU-minutes."]}}